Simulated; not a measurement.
{"series": "W clusters on Mo(110)", "what_changes": "the number of atoms", "about": "These values are gathered from the members' own records, and the series may have further members that aren't given here. A pair of members is compared in the methods that have both. The methods disagree on it if two put it in opposite orders, each by more than any stated margin, and it's otherwise too close to tell if one is within that margin. Signs are counted likewise. A percentage is null where the mean size is within the margin. Agreement between methods doesn't show that they're right.", "quantities": [{"quantity": "binding of the last atom, against a lone adatom, in eV", "methods_and_checks": ["Slab DFT in our DFT code, on the lowest flat and heaped clusters that a search with learned potentials and DFT found. Each semilocal method relaxed those, and any hybrid's or VASP's values are single points. A positive binding is a gain. One that breaks or much stretches a bond of the slab counts as reacted, and is used only where no other was found, or where most clusters react. A cluster is heaped if an atom sits on top of others, or stands over 1.2 Å above one and clearly further from the slab, so an upright one counts. Any other is called flat, and can be tilted, puckered or even three-dimensional. Either may be a saddle. This method missed our own marks against measurements. In r²SCAN+rVV10, dimers' binding on metals had a median error of 47% (0.09 eV; always guessing the measured median gives 34%), too strong in 6 of 14, with the right sign in 10 of 11 changes over 0.1 eV. Lone atoms' binding, nearly all on metals, had a median error of 26% (0.53 eV; always guessing the measured median gives 15%), too strong in 21 of 26, with the right sign in 48 of 62 changes over 0.1 eV. Whether the flat cluster of six is the lower gave the observed wetting in 50 of 59 pairs, and wrongly said 'wets' in 9 and 'does not wet' in 0, while guessing that metals alone are wetted gets 50. No nitride, silica or passivated face was among these. The search can miss a form's lowest cluster, and the slab, its mesh or a sheet's cell can be too small. A search of twice the effort from another seed, on 25 random pairs whose surface mostly stays intact, ended over 0.1 eV lower for 8 of 129 structures and as much higher for 1 (by at most 1.2 eV, or 11% of that one's binding against free atoms). It found 6 forms that the first hadn't, and missed 3. With a denser mesh (and a metal one layer thicker) or a wider sheet, the binding per atom of 12 clusters of four against free atoms moved by at most 0.09 eV (2%). Heaped less flat moved by at most 0.11 eV (10% of its mean size), but for one case whose new search missed the lowest heap, by 2.0 eV."], "members": [{"member": "2 atoms", "r²SCAN+rVV10": 0.5, "RPBE": 0.45, "PBEsol": 0.57}, {"member": "3 atoms", "r²SCAN+rVV10": 0.62, "RPBE": 0.54, "PBEsol": 0.66}, {"member": "4 atoms", "r²SCAN+rVV10": 1.24, "RPBE": 1.0, "PBEsol": 1.24}, {"member": "5 atoms", "r²SCAN+rVV10": 0.56, "RPBE": 0.44, "PBEsol": 0.61}, {"member": "6 atoms", "r²SCAN+rVV10": 1.36, "RPBE": 1.19, "PBEsol": 1.39}], "agreement": {"margin": 0.05, "all methods": {"on_each_member's_sign": {"agree": 5, "disagree": 0}, "on_each_pair's_order": {"agree": 8, "disagree": 0, "too_close_to_tell": 2}}, "RPBE against r²SCAN+rVV10": {"on_each_member's_sign": {"agree": 5, "disagree": 0}, "on_each_pair's_order": {"agree": 9, "disagree": 0, "too_close_to_tell": 1}, "mean_difference": -0.132, "mean_absolute_difference_as_percent_of_the_mean_size": 15.4, "mean_absolute_difference_in_changes_between_members_as_percent_of_their_mean_size": 19.6}, "PBEsol against r²SCAN+rVV10": {"on_each_member's_sign": {"agree": 5, "disagree": 0}, "on_each_pair's_order": {"agree": 8, "disagree": 0, "too_close_to_tell": 2}, "mean_difference": 0.038, "mean_absolute_difference_as_percent_of_the_mean_size": 4.4, "mean_absolute_difference_in_changes_between_members_as_percent_of_their_mean_size": 6.7}}}, {"quantity": "energy per atom over the bulk metal, in eV", "methods_and_checks": ["Slab DFT in our DFT code, on the lowest flat and heaped clusters that a search with learned potentials and DFT found. Each semilocal method relaxed those, and any hybrid's or VASP's values are single points. A positive binding is a gain. One that breaks or much stretches a bond of the slab counts as reacted, and is used only where no other was found, or where most clusters react. A cluster is heaped if an atom sits on top of others, or stands over 1.2 Å above one and clearly further from the slab, so an upright one counts. Any other is called flat, and can be tilted, puckered or even three-dimensional. Either may be a saddle. This method missed our own marks against measurements. In r²SCAN+rVV10, dimers' binding on metals had a median error of 47% (0.09 eV; always guessing the measured median gives 34%), too strong in 6 of 14, with the right sign in 10 of 11 changes over 0.1 eV. Lone atoms' binding, nearly all on metals, had a median error of 26% (0.53 eV; always guessing the measured median gives 15%), too strong in 21 of 26, with the right sign in 48 of 62 changes over 0.1 eV. Whether the flat cluster of six is the lower gave the observed wetting in 50 of 59 pairs, and wrongly said 'wets' in 9 and 'does not wet' in 0, while guessing that metals alone are wetted gets 50. No nitride, silica or passivated face was among these. The search can miss a form's lowest cluster, and the slab, its mesh or a sheet's cell can be too small. A search of twice the effort from another seed, on 25 random pairs whose surface mostly stays intact, ended over 0.1 eV lower for 8 of 129 structures and as much higher for 1 (by at most 1.2 eV, or 11% of that one's binding against free atoms). It found 6 forms that the first hadn't, and missed 3. With a denser mesh (and a metal one layer thicker) or a wider sheet, the binding per atom of 12 clusters of four against free atoms moved by at most 0.09 eV (2%). Heaped less flat moved by at most 0.11 eV (10% of its mean size), but for one case whose new search missed the lowest heap, by 2.0 eV."], "members": [{"member": "2 atoms", "r²SCAN+rVV10": 1.61, "RPBE": 1.34, "PBEsol": 1.52}, {"member": "3 atoms", "r²SCAN+rVV10": 1.48, "RPBE": 1.24, "PBEsol": 1.39}, {"member": "4 atoms", "r²SCAN+rVV10": 1.26, "RPBE": 1.07, "PBEsol": 1.19}, {"member": "5 atoms", "r²SCAN+rVV10": 1.27, "RPBE": 1.08, "PBEsol": 1.19}, {"member": "6 atoms", "r²SCAN+rVV10": 1.14, "RPBE": 0.96, "PBEsol": 1.06}], "agreement": {"margin": 0.04, "all methods": {"on_each_member's_sign": {"agree": 5, "disagree": 0}, "on_each_pair's_order": {"agree": 9, "disagree": 0, "too_close_to_tell": 1}}, "RPBE against r²SCAN+rVV10": {"on_each_member's_sign": {"agree": 5, "disagree": 0}, "on_each_pair's_order": {"agree": 9, "disagree": 0, "too_close_to_tell": 1}, "mean_difference": -0.214, "mean_absolute_difference_as_percent_of_the_mean_size": 15.8, "mean_absolute_difference_in_changes_between_members_as_percent_of_their_mean_size": 19.8}, "PBEsol against r²SCAN+rVV10": {"on_each_member's_sign": {"agree": 5, "disagree": 0}, "on_each_pair's_order": {"agree": 9, "disagree": 0, "too_close_to_tell": 1}, "mean_difference": -0.082, "mean_absolute_difference_as_percent_of_the_mean_size": 6.1, "mean_absolute_difference_in_changes_between_members_as_percent_of_their_mean_size": 4.3}}}, {"quantity": "heaped less flat, for the whole cluster (positive if flat is lower), in eV", "methods_and_checks": ["Slab DFT in our DFT code, on the lowest flat and heaped clusters that a search with learned potentials and DFT found. Each semilocal method relaxed those, and any hybrid's or VASP's values are single points. A positive binding is a gain. One that breaks or much stretches a bond of the slab counts as reacted, and is used only where no other was found, or where most clusters react. A cluster is heaped if an atom sits on top of others, or stands over 1.2 Å above one and clearly further from the slab, so an upright one counts. Any other is called flat, and can be tilted, puckered or even three-dimensional. Either may be a saddle. This method missed our own marks against measurements. In r²SCAN+rVV10, dimers' binding on metals had a median error of 47% (0.09 eV; always guessing the measured median gives 34%), too strong in 6 of 14, with the right sign in 10 of 11 changes over 0.1 eV. Lone atoms' binding, nearly all on metals, had a median error of 26% (0.53 eV; always guessing the measured median gives 15%), too strong in 21 of 26, with the right sign in 48 of 62 changes over 0.1 eV. Whether the flat cluster of six is the lower gave the observed wetting in 50 of 59 pairs, and wrongly said 'wets' in 9 and 'does not wet' in 0, while guessing that metals alone are wetted gets 50. No nitride, silica or passivated face was among these. The search can miss a form's lowest cluster, and the slab, its mesh or a sheet's cell can be too small. A search of twice the effort from another seed, on 25 random pairs whose surface mostly stays intact, ended over 0.1 eV lower for 8 of 129 structures and as much higher for 1 (by at most 1.2 eV, or 11% of that one's binding against free atoms). It found 6 forms that the first hadn't, and missed 3. With a denser mesh (and a metal one layer thicker) or a wider sheet, the binding per atom of 12 clusters of four against free atoms moved by at most 0.09 eV (2%). Heaped less flat moved by at most 0.11 eV (10% of its mean size), but for one case whose new search missed the lowest heap, by 2.0 eV."], "members": [{"member": "4 atoms", "r²SCAN+rVV10": 2.45, "RPBE": 2.02, "PBEsol": 2.3}, {"member": "5 atoms", "r²SCAN+rVV10": 1.6, "RPBE": 1.32, "PBEsol": 1.57}, {"member": "6 atoms", "r²SCAN+rVV10": 2.05, "RPBE": 1.75, "PBEsol": 2.04}], "agreement": {"margin": 0.05, "all methods": {"on_each_member's_sign": {"agree": 3, "disagree": 0}, "on_each_pair's_order": {"agree": 3, "disagree": 0}}, "RPBE against r²SCAN+rVV10": {"on_each_member's_sign": {"agree": 3, "disagree": 0}, "on_each_pair's_order": {"agree": 3, "disagree": 0}, "mean_difference": -0.337, "mean_absolute_difference_as_percent_of_the_mean_size": 16.6, "mean_absolute_difference_in_changes_between_members_as_percent_of_their_mean_size": 17.6}, "PBEsol against r²SCAN+rVV10": {"on_each_member's_sign": {"agree": 3, "disagree": 0}, "on_each_pair's_order": {"agree": 3, "disagree": 0}, "mean_difference": -0.0633, "mean_absolute_difference_as_percent_of_the_mean_size": 3.1, "mean_absolute_difference_in_changes_between_members_as_percent_of_their_mean_size": 16.5}}}]}